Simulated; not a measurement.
{"formula": "RbHfSe2F", "space_group": "P2_1/m", "property": "effective masses", "method": {"name": "r²SCAN+rVV10 without spin–orbit coupling or phonons, as the bare bands' conductivity masses, averaged over each edge's carriers at 300 K", "program": "The DFT code and BoltzTraP2 26.3.1", "known_error": "In our tests against HSE06 with spin–orbit coupling, r²SCAN's mean masses were 8% off for the electrons of 12 semiconductors and 13% off for the holes of nine, which were mostly too light."}, "notes": ["A carrier's mass is the harmonic mean over directions.", "The distance to the next band is the least at one k-point, among the states within 0.1 eV of the edge.", "Values are capped at 50 mₑ. A heavier mass is only rough, and the interpolation's noise can make it far too light.", "The remaining notes are on the crystal's structure and ground state.", "The gap in r²SCAN+rVV10 is typically 20 to 30% too narrow, by our tests."], "structure": {"cell": {"a": 7.849, "b": 3.86, "c": 9.106, "beta": 108.24}, "sites": [["Rb", "2e", 0.1877, 0.25, 0.3012], ["Hf", "2e", 0.3304, 0.25, 0.8232], ["Se", "2e", 0.6494, 0.25, 0.3655], ["Se", "2e", 0.6909, 0.25, 0.9706], ["F", "2e", 0.066, 0.25, 0.7553]], "relaxed_in": "r²SCAN+rVV10", "starting_structure": "a guess, made by putting other elements into a known structure and scaling its cell"}, "values": {"electron_mass_mₑ": 0.67, "electron_masses_by_direction_mₑ": {"along b": 0.23, "along c": 5.8, "normal to the bc plane": "over 50"}, "electron_density_of_states_mass_mₑ": 3.0, "effective_density_of_conduction_states_at_300_K_per_cm3": 1.3e+20, "conduction_bottom_at": "Γ", "distance_to_the_next_conduction_band_eV": 0.37, "hole_mass_mₑ": 0.45, "hole_masses_by_direction_mₑ": {"along b": 0.16, "along c": 4.4, "normal to the bc plane": "over 50"}, "hole_density_of_states_mass_mₑ": 1.9, "effective_density_of_valence_states_at_300_K_per_cm3": 6.7e+19, "valence_top_at": "Γ", "distance_to_the_next_valence_band_eV": 0.17}, "ground_state": {"method": "r²SCAN+rVV10", "program": "dft", "energy_above_hull_meV_per_atom": 0, "magnetic_order": "none"}, "notes_on_the_results": {"notes": ["Electrons, whose edge lies at Γ: 0.23 mₑ along b, 5.81 along c and 430 normal to the bc plane, with a harmonic mean of 0.67. Their density-of-states mass, with all bands and valleys, is 2.95 mₑ. At the edge's own wavevector, the next band lies 0.38 eV higher. Among the states within 0.1 eV of the edge, that vertical distance falls to about 0.37 eV.", "Holes, whose edge lies at Γ: 0.16 mₑ along b, 4.41 along c and 60 normal to the bc plane, with a harmonic mean of 0.45. Their density-of-states mass, with all bands and valleys, is 1.93 mₑ. At the edge's own wavevector, the next band lies 0.25 eV lower. Among the states within 0.1 eV of the edge, that vertical distance falls to about 0.17 eV."]}, "run_times": {"this_property": ["r²SCAN+rVV10 single point with band energies, 6 runs (10 atoms, 36 k-points): from 12 s (bands at 59 k-points) to 25 s (bands at 320 k-points) on 16 vCPUs (Intel Xeon), summing to 97 s.", "r²SCAN+rVV10 single point with band energies (10 atoms, 36 k-points, bands at 1 k-point): 7 s on 4 vCPUs (AMD EPYC).", "BoltzTraP2, band interpolation and Boltzmann transport (10 atoms, 4 bands, 692 irreducible k-points): 23 s on 4 vCPUs (AMD EPYC).", "Together these used 28 vCPU-minutes."]}}